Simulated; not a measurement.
{"series": "Core-level shifts of the host's atoms around a guest on a site of Al next to Si on a site of Al in α-Al₂O₃", "what_changes": "the guest and the charge, and with them at times the shape or the kind of site", "about": "These values are gathered from the members' own records, and the series may have further members that aren't given here. A pair of members is compared in the methods that have both. The methods disagree on it if two put it in opposite orders, each by more than any stated margin, and it's otherwise too close to tell if one is within that margin. Signs are counted likewise. A percentage is null where the mean size is within the margin. Agreement between methods doesn't show that they're right.", "quantities": [{"quantity": "the O 1s shift of any O that is bonded to H, or else of the defect's own O, or else of the one whose bonds it changes most, or if our count of bonds finds none, of the one within 5.5 Å that has the largest initial-state shift, against its own site in the perfect crystal (or, if it's on none, the mean of the sites), in eV", "methods_and_checks": ["Each is a ΔSCF shift in VASP, with a whole core hole, on r²SCAN's structure in a cell of 190 sites, and is positive for a higher binding energy. A small v is a vacancy. This method missed its lab check: r²SCAN's shifts of hosts' atoms were a mean 56% off those measured for the same bonds at surfaces, at interfaces and in films, mostly too large at charged defects and too small at neutral ones, and its shifts of guests were 89% off. That of Si–H in silicon had the wrong sign, and no metal's line was checked."], "members": [{"member": "C_Al–Si_Al(+2)", "note": "The O is on or near a site of its own, 1.3 Å from the nearest part of the defect, and has 1 C at 1.30 Å and 1 Al at 2.02 Å.", "r²SCAN": 3.17, "HSE06": 3.18, "PBEsol": 3.02}, {"member": "Ca_Al–Si_Al(-2)", "note": "The O is on or near a site of its own, 1.7 Å from the nearest part of the defect, and has 1 Si at 1.67 Å, 2 Al at 1.83 to 2.02 Å and 1 Ca at 2.13 Å.", "r²SCAN": -0.68, "HSE06": -0.65, "PBEsol": -0.68}, {"member": "Ca_Al–Si_Al(0)", "note": "The O is on or near a site of its own, 1.8 Å from the nearest part of the defect, and has 1 Si at 1.83 Å, 2 Al at 1.84 to 1.90 Å and 1 Ca at 2.33 Å.", "r²SCAN": -0.05, "HSE06": -0.04, "PBEsol": -0.05}, {"member": "Ga_Al–Si_Al(+1)", "note": "The O is on or near a site of its own, 1.8 Å from the nearest part of the defect, and has 1 Si at 1.75 Å, 2 Al at 1.90 to 2.00 Å and 1 Ga at 2.18 Å.", "r²SCAN": 0.68, "HSE06": 0.69, "PBEsol": 0.65}, {"member": "Ga_Al–Si_Al(-1)", "note": "The O is on or near a site of its own, 1.8 Å from the nearest part of the defect, and has 1 Si at 1.79 Å and 2 Al at 1.82 to 1.86 Å.", "r²SCAN": -0.68, "HSE06": -0.66, "PBEsol": -0.65}, {"member": "Ge_Al–Si_Al(-2)", "note": "The O is on or near a site of its own, 1.6 Å from the nearest part of the defect, and has 1 Si at 1.63 Å and 2 Al at 1.84 to 1.86 Å.", "r²SCAN": -0.18, "HSE06": -0.17, "PBEsol": -0.24}, {"member": "Ge_Al–Si_Al(0)", "note": "The O is on or near a site of its own, 1.8 Å from the nearest part of the defect, and has 1 Si at 1.82 Å, 2 Al at 1.84 to 1.89 Å and 1 Ge at 2.37 Å.", "r²SCAN": -0.23, "HSE06": -0.21, "PBEsol": -0.21}, {"member": "Hf_Al–Si_Al(0)", "note": "The O is on or near a site of its own, 1.7 Å from the nearest part of the defect, and has 1 Si at 1.72 Å and 3 Al at 1.89 to 2.13 Å. Another O's initial-state shift in r²SCAN is the other way, -0.78 eV against this one's +0.87.", "r²SCAN": 0.59, "HSE06": 0.59, "PBEsol": 0.53}, {"member": "La_Al–Si_Al(+1)", "note": "The O is on or near a site of its own, 1.8 Å from the nearest part of the defect, and has 1 Si at 1.84 Å, 2 Al at 1.85 to 1.92 Å and 1 La at 2.52 Å.", "r²SCAN": 0.3, "HSE06": 0.32, "PBEsol": 0.3}, {"member": "La_Al–Si_Al(-1)", "note": "The O is on or near a site of its own, 1.7 Å from the nearest part of the defect, and has 1 Si at 1.69 Å, 2 Al at 1.87 to 2.01 Å and 1 La at 2.42 Å.", "r²SCAN": -0.02, "HSE06": 0.01, "PBEsol": -0.05}, {"member": "Mg_Al–Si_Al(0)", "note": "The O is on or near a site of its own, 1.8 Å from the nearest part of the defect, and has 1 Si at 1.84 Å, 2 Al at 1.84 to 1.89 Å and 1 Mg at 2.11 Å. Another O's initial-state shift in r²SCAN is the other way, -0.61 eV against this one's +0.14.", "r²SCAN": 0.12, "HSE06": 0.12, "PBEsol": 0.12}, {"member": "Si_Al–Si_Al(-2)", "note": "The O is on or near a site of its own, 1.6 Å from the nearest part of the defect, and has 1 Si at 1.64 Å and 2 Al at 1.84 to 1.85 Å.", "r²SCAN": -0.18, "HSE06": -0.17, "PBEsol": -0.23}], "agreement": {"margin": 0.1, "all methods": {"on_each_member's_sign": {"agree": 10, "disagree": 0, "too_close_to_tell": 2}, "on_each_pair's_order": {"agree": 60, "disagree": 0, "too_close_to_tell": 6}}, "HSE06 against r²SCAN": {"on_each_member's_sign": {"agree": 10, "disagree": 0, "too_close_to_tell": 2}, "on_each_pair's_order": {"agree": 60, "disagree": 0, "too_close_to_tell": 6}, "mean_difference": 0.0142, "mean_absolute_difference_as_percent_of_the_mean_size": 2.5, "mean_absolute_difference_in_changes_between_members_as_percent_of_their_mean_size": 1.2}, "PBEsol against r²SCAN": {"on_each_member's_sign": {"agree": 10, "disagree": 0, "too_close_to_tell": 2}, "on_each_pair's_order": {"agree": 60, "disagree": 0, "too_close_to_tell": 6}, "mean_difference": -0.0275, "mean_absolute_difference_as_percent_of_the_mean_size": 6.2, "mean_absolute_difference_in_changes_between_members_as_percent_of_their_mean_size": 5.5}}}, {"quantity": "the Al 2p shift of the defect's own Al, or else of the one whose bonds it changes most, or if our count of bonds finds none, of the one within 5.5 Å that has the largest initial-state shift, against its own site in the perfect crystal (or, if it's on none, the mean of the sites), in eV", "methods_and_checks": ["Each is a ΔSCF shift in VASP, with a whole core hole, on r²SCAN's structure in a cell of 190 sites, and is positive for a higher binding energy. A small v is a vacancy. This method missed its lab check: r²SCAN's shifts of hosts' atoms were a mean 56% off those measured for the same bonds at surfaces, at interfaces and in films, mostly too large at charged defects and too small at neutral ones, and its shifts of guests were 89% off. That of Si–H in silicon had the wrong sign, and no metal's line was checked. In our tests on a few gas molecules, the frozen core of this PAW file for Al put two Al 2p shifts a mean 0.15 eV (12%) off all-electron ΔSCF's in PySCF."], "members": [{"member": "C_Al–Si_Al(0)", "note": "The Al is on or near a site of its own, 2.1 Å from the nearest part of the defect, and has 6 O at 1.86 to 2.19 Å and 1 C at 2.10 Å.", "r²SCAN": -0.15, "HSE06": -0.12, "PBEsol": -0.19}, {"member": "Hf_Al–Si_Al(-2)", "note": "The Al is on or near a site of its own, 2.4 Å from the nearest part of the defect, and has 3 O at 1.79 Å.", "r²SCAN": -1.74, "HSE06": -1.66, "PBEsol": -1.62}, {"member": "La_Al–Si_Al(-1)", "note": "The Al is on or near a site of its own, 2.3 Å from the nearest part of the defect, and has 6 O at 2.00 to 2.04 Å and 1 Si at 2.30 Å.", "r²SCAN": -0.94, "HSE06": -0.88, "PBEsol": -0.88}], "agreement": {"margin": 0.1, "all methods": {"on_each_member's_sign": {"agree": 3, "disagree": 0}, "on_each_pair's_order": {"agree": 3, "disagree": 0}}, "HSE06 against r²SCAN": {"on_each_member's_sign": {"agree": 3, "disagree": 0}, "on_each_pair's_order": {"agree": 3, "disagree": 0}, "mean_difference": 0.0567, "mean_absolute_difference_as_percent_of_the_mean_size": 6.0, "mean_absolute_difference_in_changes_between_members_as_percent_of_their_mean_size": 3.1}, "PBEsol against r²SCAN": {"on_each_member's_sign": {"agree": 3, "disagree": 0}, "on_each_pair's_order": {"agree": 3, "disagree": 0}, "mean_difference": 0.0467, "mean_absolute_difference_as_percent_of_the_mean_size": 7.8, "mean_absolute_difference_in_changes_between_members_as_percent_of_their_mean_size": 10.1}}}]}